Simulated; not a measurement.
{"material": "C2/c SrGeO₃(10-1) on P4₂/mnm TiO₂(110)", "family": "junctions of semiconductors and insulators", "design": {"substrate": "TiO2", "film": "SrGeO3", "fit": 1}, "method": "One abrupt interface between two stoichiometric slabs in vacuum, at 0 K, with the film strained to the substrate. Indices are on the axes of each space group's standard setting. Each crystal was relaxed beforehand in r²SCAN+rVV10 in VASP. The learned potential PET-MAD ranked its faces and endings, and with D3 chose the arrangement, and but for magnetic metals and some other magnets set the film's thinning and inner displacements and each slab's far face, which DFT holds as they are. r²SCAN+rVV10 in our DFT code (PAW, 480 eV, dipole correction) relaxed up to 6 Å on each side of the interface, and the same atoms of each slab alone, for up to three pairs of endings. The values are those of the pair with the highest work of separation less the cost of its two cuts, which is the potential's less what the bare slabs gain in DFT. Band edges are those of the unstrained bulk crystals in HSE06, plus any spin–orbit shift from r²SCAN in VASP, lined up by the atoms' potentials in each slab's middle, and followed to the interface along any field there.", "check_against_measurements": {"summary": "The valence offsets were compared with published measurements on 103 pairs, whatever face was measured, and the conduction offsets on 40, many of them derived from measured gaps. They were 0.91 and 0.93 eV off (root mean square). Half of the valence offsets were within 0.38 eV, but 19 missed by over 1 eV, and the worst by 3.9 eV. Sorted afterwards, those with a face that is said to be made neutral by a partly filled plane, or with a warning of a field, did no better than predicting no change, and those with a gap of over 6 eV were about 1.2 eV off. The work and the dipole are unchecked. About a fifth of the library was added after this comparison: most of its magnets, ordered alloys and semimetals, every crystal of over 24 atoms, and those with Pr, Nd or a noble gas.", "properties": {"valence offset": {"bar": "missed, with a mean error in a change of 0.92 eV, against a bar of 0.35 and 1.76 for predicting no change", "least_change_taken_as_resolved": "0.95 eV"}, "conduction offset": {"bar": "missed, with a mean error in a change of 0.70 eV, against a bar of 0.35 and 1.42 for predicting no change", "least_change_taken_as_resolved": "0.95 eV"}}}, "warnings": ["Only those faces of SrGeO₃ that have small cells were tried, so it may have one of lower energy.", "Nothing tests how far the two crystals would react in time, or whether this interface could be grown. Other faces, endings or oxygen contents can give very different values."], "substrate": {"formula": "TiO2", "space_group": "P4_2/mnm", "lattice_lengths_A": [4.587, 4.587, 2.957], "face": "(110)", "cells_in_the_ending": 1, "outer_planes_before_relaxing": "O, Ti₂O₂ at 1.3 Å, O at 2.5 Å", "on_the_relaxed_bare_face": "each element's outermost atom lies at a depth of 0.0 Å for O and 1.1 Å for Ti", "hse06_gap_eV": 3.37, "r2scan_rvv10_gap_without_spin_orbit_coupling_eV": 2.21, "spin_orbit_coupling_included": false, "bare_ionisation_energy_eV": 8.06, "bare_electron_affinity_eV": 4.69}, "film": {"formula": "SrGeO3", "space_group": "C2/c", "lattice_lengths_A": [12.496, 7.228, 11.258], "face": "(10-1)", "cells_in_the_ending": 1, "outer_planes_before_relaxing": "O₂, Sr₂Ge₂ at 1.3 Å, O₄ at 1.7 Å, O₂ at 1.9 Å", "on_the_relaxed_bare_face": "each element's outermost atom lies at a depth of 0.0 Å for O, 1.1 Å for Sr and 1.2 Å for Ge", "note": "The lattice lengths are the unstrained crystal's, and the bare levels the strained film's.", "hse06_gap_eV": 5.27, "r2scan_rvv10_gap_without_spin_orbit_coupling_eV": 4.02, "spin_orbit_coupling_included": true, "bare_ionisation_energy_eV": 8.15, "bare_electron_affinity_eV": 2.88}, "fit": "1 cell of SrGeO₃(10-1) on 5 of TiO₂(110), with [010] along [1-11], in 95.9 Å² and 300 atoms; the film is strained by +3.1% and −4.4% in the plane and +1.0% along its normal", "values": {"valence_offset_eV": -1.15, "conduction_offset_eV": 0.75, "work_of_separation_J_per_m2": 0.9, "shortest_distance_across_A": 1.87, "interface_dipole_eV": -1.05, "alignment": "straddling (type I), with the lower conduction edge in TiO₂ and the higher valence edge in TiO₂"}, "standard_errors": {}, "definitions": {"valence_offset_eV": "The film's valence edge less the substrate's.", "conduction_offset_eV": "The film's conduction edge less the substrate's.", "work_of_separation_J_per_m2": "The energy to part the interface into two relaxed slabs, with the film still strained.", "shortest_distance_across_A": "The shortest distance between an atom of the substrate and one of the film.", "interface_dipole_eV": "How far joining raises the film's levels against the substrate's, from where a common vacuum level puts them."}, "search": ["the learned potential PET-MAD, with D3's dispersion, relaxed 32 placings, and has a work of separation of 0.95 J/m² for this one", "TiO₂ ends, before relaxing and in one cell of its face, in O, Ti₂O₂ at 1.3 Å, O at 2.5 Å", "SrGeO₃ ends, before relaxing and in one cell of its face, in O₂, Sr₂Ge₂ at 1.3 Å, O₄ at 1.7 Å, O₂ at 1.9 Å"], "other_endings": [], "bonding": "shortest distance across 1.87 Å (O–Ti, the film's atom first); contacts within 1.17 times their covalent radii and 0.7 Å of both atoms' shortest: O–Ti 2.1 per nm² at 1.87–1.90 Å, Sr–O 4.2 per nm² at 2.41–2.72 Å", "structure": {"cell_A": [[2.957, 6.488, 0.0], [-11.83, 6.488, 0.0], [0.0, 0.0, 53.76]], "symbols": "O Ti Ti O O O O Ti Ti O O O O Ti Ti O O O O Ti Ti O O O O Ti Ti O O O O Ti Ti O O O O Ti Ti O O O O Ti Ti O O O O Ti Ti O O O O Ti Ti O O O O Ti Ti O O O O Ti Ti O O O O Ti Ti O O O O Ti Ti O O O O Ti Ti O O O O Ti Ti O O O O Ti Ti O O O O Ti Ti O O O O Ti Ti O O O O Ti Ti O O O O Ti Ti O O O O Ti Ti O O O O Ti Ti O O O O Ti Ti O O O O Ti Ti O O O O Ti Ti O O O O Ti Ti O O O O Ti Ti O O O O Ti Ti O O O O Ti Ti O O O O O Sr Sr Ge Ge O O O O O O Sr Sr Ge Ge O O O O O O O O Ge Ge Sr Sr O O O O Sr Sr Ge Ge O O O O O O Sr Sr Ge Ge O O O O O O O O Ge Ge Sr Sr O O O O Sr Sr Ge Ge O O O O O O Sr Sr Ge Ge O O O O O O O O Ge Ge Sr Sr O O O O Sr Sr Ge Ge O O O O O O Sr Sr Ge Ge O O O O O O O O Ge Ge Sr Sr O O", "substrate_atoms": 180, "positions_from_the_learned_potential_A": [[-8.86, 6.48, 7.0], [-8.87, 9.73, 8.46], [-7.38, 6.49, 8.06], [-7.39, 8.51, 8.13], [-7.39, 10.95, 8.14], [-8.87, 6.49, 9.54], [-8.87, 9.73, 10.25], [-8.86, 6.49, 11.39], [-7.39, 9.73, 11.61], [-7.39, 11.67, 11.5], [-7.39, 7.79, 11.5], [-8.87, 9.73, 12.79], [-8.87, 6.49, 13.49], [-8.87, 9.73, 14.76], [-7.39, 6.49, 14.76], [-7.39, 8.46, 14.76], [-7.39, 11.0, 14.76], [-8.87, 6.49, 16.03], [-8.87, 9.73, 16.74], [-8.87, 6.49, 18.01], [-7.39, 9.73, 18.01], [-7.39, 11.71, 18.01], [-7.39, 7.76, 18.01], [-8.87, 9.73, 19.28], [-8.87, 6.49, 19.98], [-8.92, 9.72, 21.29], [-7.4, 6.54, 21.03], [-7.39, 8.45, 21.25], [-7.39, 11.02, 21.26], [-8.85, 6.49, 22.49], [-8.88, 9.7, 23.21], [-8.89, 6.49, 24.26], [-7.4, 9.69, 24.44], [-7.33, 11.72, 24.52], [-7.37, 7.72, 24.59], [-8.79, 9.78, 25.74], [-5.9, 6.48, 7.0], [-5.91, 9.73, 8.46], [-4.42, 6.49, 8.06], [-4.43, 8.51, 8.13], [-7.39, 4.46, 8.14], [-5.91, 6.49, 9.54], [-5.91, 9.73, 10.25], [-5.9, 6.49, 11.39], [-4.44, 9.73, 11.61], [-7.39, 5.19, 11.5], [-4.44, 7.79, 11.5], [-5.91, 9.73, 12.79], [-5.91, 6.49, 13.49], [-5.91, 9.73, 14.76], [-4.44, 6.49, 14.76], [-4.44, 8.46, 14.76], [-7.39, 4.51, 14.76], [-5.91, 6.49, 16.03], [-5.91, 9.73, 16.74], [-5.91, 6.49, 18.01], [-4.44, 9.73, 18.01], [-7.39, 5.22, 18.01], [-4.44, 7.76, 18.01], [-5.91, 9.73, 19.28], [-5.91, 6.49, 19.98], [-5.93, 9.77, 21.3], [-4.36, 6.56, 21.3], [-4.43, 8.45, 21.26], [-7.39, 4.53, 21.24], [-5.94, 6.45, 22.49], [-5.89, 9.75, 23.19], [-5.93, 6.48, 24.25], [-4.43, 9.77, 24.67], [-7.39, 5.28, 24.68], [-4.51, 7.75, 24.52], [-5.93, 9.76, 25.71], [-2.95, 6.48, 7.0], [-5.91, 3.24, 8.46], [-1.46, 6.49, 8.06], [-1.47, 8.51, 8.13], [-4.43, 4.46, 8.14], [-2.96, 6.49, 9.54], [-2.96, 9.73, 10.25], [-2.95, 6.49, 11.39], [-4.44, 3.24, 11.61], [-4.44, 5.19, 11.5], [-1.48, 7.79, 11.5], [-2.96, 9.73, 12.79], [-2.96, 6.49, 13.49], [-2.96, 9.73, 14.76], [-1.48, 6.49, 14.76], [-1.48, 8.46, 14.76], [-4.44, 4.51, 14.76], [-2.96, 6.49, 16.03], [-2.96, 9.73, 16.74], [-2.96, 6.49, 18.01], [-4.44, 3.24, 18.01], [-4.44, 5.22, 18.01], [-1.48, 7.76, 18.01], [-2.96, 9.73, 19.28], [-2.96, 6.49, 19.98], [-5.92, 3.31, 21.33], [-1.53, 6.56, 21.2], [-1.47, 8.46, 21.26], [-4.43, 4.53, 21.26], [-2.95, 6.52, 22.55], [-5.89, 3.28, 23.23], [-3.0, 6.6, 24.78], [-4.43, 3.32, 24.6], [-4.45, 5.28, 24.67], [-1.4, 7.71, 24.72], [-2.94, 9.66, 25.76], [-11.82, 6.48, 7.0], [0.0, 3.24, 8.46], [-10.33, 6.49, 8.06], [-10.35, 8.51, 8.13], [1.48, 4.46, 8.14], [0.0, 0.0, 9.54], [0.0, 3.24, 10.25], [-11.82, 6.49, 11.39], [1.48, 3.24, 11.61], [1.48, 5.19, 11.5], [-10.35, 7.79, 11.5], [0.0, 3.24, 12.79], [0.0, 0.0, 13.49], [-0.0, 3.24, 14.76], [-10.35, 6.49, 14.76], [-10.35, 8.46, 14.76], [1.48, 4.51, 14.76], [0.0, 0.0, 16.03], [-0.0, 3.24, 16.74], [0.0, 0.0, 18.01], [-10.35, 9.73, 18.01], [1.48, 5.22, 18.01], [-10.35, 7.76, 18.01], [-0.0, 3.24, 19.28], [0.0, 0.0, 19.98], [-0.01, 3.27, 21.38], [-10.45, 6.48, 21.32], [-10.35, 8.45, 21.26], [1.47, 4.52, 21.28], [-0.0, 0.01, 22.54], [-0.02, 3.22, 23.26], [-8.88, 12.94, 24.71], [-10.34, 9.7, 24.72], [1.45, 5.21, 24.56], [-10.31, 7.71, 24.64], [-0.0, 3.22, 25.79], [0.01, 6.48, 7.0], [-2.95, 3.24, 8.46], [1.5, 6.49, 8.06], [-1.47, 2.03, 8.13], [-1.47, 4.46, 8.14], [0.0, 6.49, 9.54], [-2.96, 3.24, 10.25], [0.01, 6.49, 11.39], [-1.48, 3.24, 11.61], [-1.48, 5.19, 11.5], [-1.48, 1.3, 11.5], [-2.96, 3.24, 12.79], [-0.0, 6.49, 13.49], [-2.96, 3.24, 14.76], [1.48, 6.49, 14.76], [-1.48, 1.97, 14.76], [-1.48, 4.51, 14.76], [-0.0, 6.49, 16.03], [-2.96, 3.24, 16.74], [-0.0, 6.49, 18.01], [-1.48, 3.24, 18.01], [-1.48, 5.22, 18.01], [-1.48, 1.27, 18.01], [-2.96, 3.24, 19.28], [-0.0, 6.49, 19.98], [-2.95, 3.3, 21.33], [1.49, 6.54, 21.15], [-1.49, 1.96, 21.27], [-1.47, 4.53, 21.28], [-0.01, 6.48, 22.49], [-2.95, 3.25, 23.25], [0.0, 6.42, 24.25], [-1.48, 3.25, 24.68], [-1.49, 5.27, 24.72], [-1.52, 1.18, 24.71], [-2.97, 3.21, 25.79], [0.38, 3.24, 46.76], [-6.68, 4.91, 46.65], [-7.59, 6.84, 45.55], [-1.76, 3.23, 45.64], [1.46, 3.31, 45.47], [-5.67, 4.13, 45.53], [-3.2, 8.94, 45.05], [-9.58, 11.4, 45.2], [0.83, 7.5, 44.97], [-6.1, 8.49, 44.95], [-9.08, 8.73, 45.02], [-3.97, 3.98, 45.43], [-1.48, 7.33, 43.93], [-7.39, 10.57, 44.04], [-4.63, 8.49, 44.1], [1.78, 6.3, 44.18], [-6.04, 5.13, 44.01], [0.35, 3.1, 44.01], [-8.6, 5.98, 43.35], [-1.82, 4.72, 43.41], [-3.93, 7.26, 43.11], [-11.6, 6.42, 43.22], [0.58, 5.83, 42.91], [-5.03, 9.79, 42.89], [-7.32, 4.96, 42.79], [-0.26, 4.26, 42.8], [-9.98, 7.99, 42.51], [-4.06, 4.91, 42.47], [-1.37, 8.67, 41.96], [-8.2, 9.9, 41.92], [-6.46, 4.92, 41.3], [0.33, 3.62, 41.33], [2.11, 5.54, 40.8], [-3.77, 8.69, 40.81], [-3.43, 2.09, 40.49], [-7.55, 9.23, 40.48], [-8.38, 7.64, 40.34], [-2.76, 3.75, 40.35], [-3.87, 6.27, 40.18], [-11.02, 7.11, 40.16], [0.79, 7.53, 39.99], [-5.98, 8.82, 39.94], [-6.37, 6.12, 39.18], [-0.46, 2.88, 39.18], [-9.64, 7.14, 39.16], [-3.1, 5.1, 39.2], [-8.12, 10.36, 39.2], [-1.67, 8.38, 39.16], [1.25, 4.71, 38.37], [-3.8, 9.9, 38.42], [-8.87, 5.98, 38.18], [-1.72, 5.13, 38.21], [-4.37, 4.61, 38.02], [-9.99, 8.49, 38.02], [-9.31, 10.15, 37.87], [-5.19, 3.01, 37.88], [-0.07, 6.71, 37.57], [-6.02, 10.05, 37.55], [-6.3, 7.28, 37.03], [-1.26, 2.04, 37.02], [-8.4, 10.08, 36.41], [-1.61, 8.85, 36.42], [-2.8, 4.18, 35.87], [-8.69, 7.33, 35.89], [-5.39, 7.22, 35.57], [-0.64, 1.38, 35.56], [1.49, 6.28, 35.42], [-4.71, 8.88, 35.43], [-8.79, 4.91, 35.26], [-1.15, 5.75, 35.24], [-4.12, 6.17, 35.07], [-10.9, 7.46, 35.02], [-8.33, 11.25, 34.26], [-2.42, 8.01, 34.26], [0.23, 5.79, 34.24], [-5.06, 10.23, 34.28], [-1.2, 2.51, 34.28], [-6.58, 7.02, 34.24], [-3.66, 3.35, 33.44], [-8.72, 8.54, 33.5], [1.0, 4.62, 33.26], [-6.64, 3.77, 33.28], [-6.33, 9.73, 33.1], [-0.12, 7.13, 33.09], [-2.4, 2.31, 32.95], [-7.15, 8.14, 32.96], [-4.99, 5.35, 32.64], [0.9, 2.2, 32.62], [-8.29, 12.25, 32.02], [-3.1, 7.43, 31.97], [-1.47, 2.21, 31.5], [-6.47, 7.45, 31.54], [-4.71, 9.31, 30.9], [1.18, 5.98, 30.97], [-10.34, 5.82, 30.57], [-2.52, 6.61, 30.57], [-3.52, 5.14, 30.61], [-9.7, 7.48, 30.63], [1.15, 3.6, 30.4], [-6.1, 4.47, 30.34], [-6.1, 11.32, 29.97], [-1.03, 5.95, 30.07], [-1.35, 3.45, 29.42], [-7.27, 6.69, 29.46], [-4.67, 4.51, 29.39], [-9.91, 8.86, 29.47], [-3.05, 7.67, 29.21], [-8.58, 12.23, 29.22], [-5.5, 8.48, 28.35], [1.1, 7.39, 28.48], [-3.73, 3.27, 28.74], [-8.37, 8.82, 28.78], [0.63, 1.99, 28.32], [-5.15, 5.81, 28.25], [-4.29, 7.33, 27.96], [-0.26, 0.49, 28.05], [-7.13, 10.39, 27.69], [-1.0, 7.92, 27.4], [-3.19, 6.9, 26.64], [-8.71, 12.7, 26.56]], "relaxed_positions_A": [[-8.86, 6.48, 7.0], [-8.87, 9.73, 8.46], [-7.38, 6.49, 8.06], [-7.39, 8.51, 8.13], [-7.39, 10.95, 8.14], [-8.87, 6.49, 9.54], [-8.87, 9.73, 10.25], [-8.86, 6.49, 11.39], [-7.39, 9.73, 11.61], [-7.39, 11.67, 11.5], [-7.39, 7.79, 11.5], [-8.87, 9.73, 12.79], [-8.87, 6.49, 13.49], [-8.87, 9.73, 14.76], [-7.39, 6.49, 14.76], [-7.39, 8.46, 14.76], [-7.39, 11.0, 14.76], [-8.87, 6.49, 16.03], [-8.87, 9.73, 16.74], [-8.87, 6.49, 18.01], [-7.39, 9.73, 18.01], [-7.39, 11.71, 18.01], [-7.39, 7.76, 18.01], [-8.87, 9.73, 19.28], [-8.87, 6.49, 19.98], [-8.88, 9.68, 21.29], [-7.38, 6.48, 21.06], [-7.38, 8.44, 21.24], [-7.39, 11.02, 21.25], [-8.85, 6.49, 22.49], [-8.88, 9.69, 23.21], [-8.88, 6.49, 24.26], [-7.36, 9.69, 24.44], [-7.32, 11.72, 24.51], [-7.37, 7.71, 24.61], [-8.78, 9.78, 25.74], [-5.9, 6.48, 7.0], [-5.91, 9.73, 8.46], [-4.42, 6.49, 8.06], [-4.43, 8.51, 8.13], [-7.39, 4.46, 8.14], [-5.91, 6.49, 9.54], [-5.91, 9.73, 10.25], [-5.9, 6.49, 11.39], [-4.44, 9.73, 11.61], [-7.39, 5.19, 11.5], [-4.44, 7.79, 11.5], [-5.91, 9.73, 12.79], [-5.91, 6.49, 13.49], [-5.91, 9.73, 14.76], [-4.44, 6.49, 14.76], [-4.44, 8.46, 14.76], [-7.39, 4.51, 14.76], [-5.91, 6.49, 16.03], [-5.91, 9.73, 16.74], [-5.91, 6.49, 18.01], [-4.44, 9.73, 18.01], [-7.39, 5.22, 18.01], [-4.44, 7.76, 18.01], [-5.91, 9.73, 19.28], [-5.91, 6.49, 19.98], [-5.88, 9.72, 21.28], [-4.33, 6.5, 21.32], [-4.43, 8.44, 21.26], [-7.39, 4.52, 21.23], [-5.93, 6.45, 22.5], [-5.89, 9.73, 23.18], [-5.92, 6.48, 24.27], [-4.38, 9.76, 24.66], [-7.39, 5.28, 24.69], [-4.51, 7.75, 24.52], [-5.92, 9.76, 25.69], [-2.95, 6.48, 7.0], [-5.91, 3.24, 8.46], [-1.46, 6.49, 8.06], [-1.47, 8.51, 8.13], [-4.43, 4.46, 8.14], [-2.96, 6.49, 9.54], [-2.96, 9.73, 10.25], [-2.95, 6.49, 11.39], [-4.44, 3.24, 11.61], [-4.44, 5.19, 11.5], [-1.48, 7.79, 11.5], [-2.96, 9.73, 12.79], [-2.96, 6.49, 13.49], [-2.96, 9.73, 14.76], [-1.48, 6.49, 14.76], [-1.48, 8.46, 14.76], [-4.44, 4.51, 14.76], [-2.96, 6.49, 16.03], [-2.96, 9.73, 16.74], [-2.96, 6.49, 18.01], [-4.44, 3.24, 18.01], [-4.44, 5.22, 18.01], [-1.48, 7.76, 18.01], [-2.96, 9.73, 19.28], [-2.96, 6.49, 19.98], [-5.88, 3.27, 21.32], [-1.49, 6.48, 21.17], [-1.47, 8.45, 21.26], [-4.43, 4.53, 21.26], [-2.95, 6.5, 22.57], [-5.9, 3.28, 23.23], [-2.98, 6.59, 24.74], [-4.39, 3.32, 24.59], [-4.45, 5.27, 24.66], [-1.39, 7.71, 24.71], [-2.93, 9.66, 25.77], [-11.82, 6.48, 7.0], [0.0, 3.24, 8.46], [-10.33, 6.49, 8.06], [-10.35, 8.51, 8.13], [1.48, 4.46, 8.14], [0.0, 0.0, 9.54], [0.0, 3.24, 10.25], [-11.82, 6.49, 11.39], [1.48, 3.24, 11.61], [1.48, 5.19, 11.5], [-10.35, 7.79, 11.5], [0.0, 3.24, 12.79], [0.0, 0.0, 13.49], [0.0, 3.24, 14.76], [-10.35, 6.49, 14.76], [-10.35, 8.46, 14.76], [1.48, 4.51, 14.76], [0.0, 0.0, 16.03], [0.0, 3.24, 16.74], [0.0, 0.0, 18.01], [-10.35, 9.73, 18.01], [1.48, 5.22, 18.01], [-10.35, 7.76, 18.01], [0.0, 3.24, 19.28], [0.0, 0.0, 19.98], [0.03, 3.25, 21.37], [-10.41, 6.43, 21.27], [-10.34, 8.45, 21.25], [1.48, 4.52, 21.27], [-0.0, -0.0, 22.54], [-0.03, 3.22, 23.25], [-8.86, 12.92, 24.71], [-10.3, 9.7, 24.71], [1.46, 5.21, 24.57], [-10.3, 7.71, 24.63], [0.01, 3.23, 25.78], [0.01, 6.48, 7.0], [-2.95, 3.24, 8.46], [1.5, 6.49, 8.06], [-1.47, 2.03, 8.13], [-1.47, 4.46, 8.14], [0.0, 6.49, 9.54], [-2.96, 3.24, 10.25], [0.01, 6.49, 11.39], [-1.48, 3.24, 11.61], [-1.48, 5.19, 11.5], [-1.48, 1.3, 11.5], [-2.96, 3.24, 12.79], [0.0, 6.49, 13.49], [-2.96, 3.24, 14.76], [1.48, 6.49, 14.76], [-1.48, 1.97, 14.76], [-1.48, 4.51, 14.76], [0.0, 6.49, 16.03], [-2.96, 3.24, 16.74], [0.0, 6.49, 18.01], [-1.48, 3.24, 18.01], [-1.48, 5.22, 18.01], [-1.48, 1.27, 18.01], [-2.96, 3.24, 19.28], [0.0, 6.49, 19.98], [-2.93, 3.23, 21.32], [1.54, 6.49, 21.22], [-1.48, 1.96, 21.26], [-1.47, 4.53, 21.26], [-0.01, 6.48, 22.5], [-2.96, 3.25, 23.24], [0.01, 6.42, 24.26], [-1.44, 3.23, 24.68], [-1.47, 5.27, 24.73], [-1.51, 1.18, 24.71], [-2.96, 3.2, 25.79], [0.36, 3.23, 46.73], [-6.7, 4.9, 46.61], [-7.61, 6.83, 45.52], [-1.77, 3.22, 45.6], [1.44, 3.3, 45.44], [-5.69, 4.12, 45.5], [-3.21, 8.93, 45.02], [-9.6, 11.39, 45.17], [0.82, 7.49, 44.94], [-6.12, 8.48, 44.92], [-9.1, 8.72, 44.98], [-3.99, 3.97, 45.4], [-1.5, 7.32, 43.9], [-7.4, 10.56, 44.01], [-4.64, 8.48, 44.06], [1.76, 6.29, 44.15], [-6.06, 5.12, 43.98], [0.33, 3.09, 43.98], [-8.62, 5.97, 43.32], [-1.83, 4.71, 43.38], [-3.95, 7.25, 43.08], [-11.61, 6.41, 43.19], [0.56, 5.82, 42.87], [-5.04, 9.78, 42.86], [-7.34, 4.95, 42.75], [-0.28, 4.25, 42.77], [-9.99, 7.98, 42.48], [-4.08, 4.9, 42.44], [-1.38, 8.66, 41.92], [-8.22, 9.89, 41.89], [-6.48, 4.91, 41.27], [0.31, 3.61, 41.3], [2.1, 5.53, 40.76], [-3.79, 8.68, 40.78], [-3.44, 2.08, 40.46], [-7.56, 9.22, 40.45], [-8.39, 7.63, 40.31], [-2.77, 3.74, 40.32], [-3.89, 6.26, 40.15], [-11.04, 7.1, 40.13], [0.78, 7.52, 39.96], [-6.0, 8.81, 39.91], [-6.39, 6.11, 39.15], [-0.47, 2.87, 39.15], [-9.66, 7.13, 39.13], [-3.12, 5.09, 39.17], [-8.13, 10.35, 39.17], [-1.68, 8.37, 39.13], [1.24, 4.7, 38.33], [-3.82, 9.89, 38.39], [-8.88, 5.97, 38.15], [-1.73, 5.12, 38.17], [-4.38, 4.59, 37.99], [-10.0, 8.48, 37.98], [-9.33, 10.14, 37.84], [-5.21, 3.0, 37.85], [-0.09, 6.7, 37.53], [-6.03, 10.04, 37.51], [-6.31, 7.27, 36.99], [-1.28, 2.03, 36.99], [-8.42, 10.07, 36.38], [-1.63, 8.84, 36.39], [-2.82, 4.17, 35.84], [-8.7, 7.32, 35.86], [-5.4, 7.21, 35.54], [-0.65, 1.37, 35.53], [1.48, 6.27, 35.39], [-4.73, 8.87, 35.39], [-8.81, 4.9, 35.23], [-1.17, 5.74, 35.21], [-4.14, 6.16, 35.04], [-10.92, 7.45, 34.99], [-8.35, 11.24, 34.23], [-2.43, 8.0, 34.23], [0.21, 5.78, 34.21], [-5.08, 10.22, 34.25], [-1.22, 2.5, 34.24], [-6.6, 7.01, 34.21], [-3.68, 3.34, 33.41], [-8.74, 8.53, 33.46], [0.99, 4.61, 33.23], [-6.65, 3.76, 33.25], [-6.34, 9.72, 33.07], [-0.13, 7.12, 33.06], [-2.42, 2.3, 32.91], [-7.17, 8.13, 32.93], [-5.01, 5.34, 32.61], [0.88, 2.19, 32.59], [-8.3, 12.27, 32.01], [-3.12, 7.43, 31.94], [-1.48, 2.2, 31.47], [-6.48, 7.44, 31.51], [-4.72, 9.3, 30.88], [1.17, 5.98, 30.95], [-10.34, 5.81, 30.57], [-2.52, 6.61, 30.55], [-3.52, 5.14, 30.58], [-9.7, 7.48, 30.61], [1.16, 3.59, 30.39], [-6.11, 4.46, 30.32], [-6.1, 11.31, 29.96], [-1.03, 5.94, 30.05], [-1.35, 3.45, 29.4], [-7.27, 6.67, 29.42], [-4.68, 4.49, 29.37], [-9.9, 8.86, 29.46], [-3.05, 7.66, 29.18], [-8.58, 12.23, 29.22], [-5.5, 8.46, 28.31], [1.1, 7.38, 28.45], [-3.73, 3.25, 28.73], [-8.36, 8.81, 28.76], [0.63, 1.98, 28.31], [-5.14, 5.78, 28.21], [-4.28, 7.31, 27.93], [-0.26, 0.49, 28.03], [-7.12, 10.4, 27.68], [-1.0, 7.91, 27.39], [-3.17, 6.89, 26.61], [-8.67, 12.69, 26.56]], "largest_force_eV_per_A": 0.075}, "run_times": ["structure search with the learned potential PET-MAD and D3 (300 atoms): 850 s on 16 vCPUs (AMD EPYC).", "r²SCAN+rVV10 potentials and edges of a bulk crystal in our DFT code, 2 runs (6 to 30 atoms): 4 to 19 s each on 16 vCPUs (AMD EPYC).", "HSE06 band edges of a bulk crystal in our DFT code (6 atoms): 6 s on 16 vCPUs (AMD EPYC).", "HSE06 band edges of a bulk crystal in our DFT code (30 atoms): 25 s on 60 vCPUs (Intel Xeon).", "r²SCAN+rVV10 relaxation of a slab in our DFT code, 3 runs (120 to 300 atoms): 142 to 1,140 s each on 16 vCPUs (AMD EPYC).", "r²SCAN+rVV10 single point of a slab in our DFT code (300 atoms): 242 s on 60 vCPUs (AMD EPYC).", "r²SCAN+rVV10 single point of a slab in our DFT code, 2 runs (120 to 180 atoms): 79 to 197 s each on 16 vCPUs (AMD EPYC)."]}